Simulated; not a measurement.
{"formula": "Zr5MnBi3", "space_group": "P-62m", "property": "altermagnetism and spin splitting", "method": {"name": "r²SCAN", "program": "dft", "known_error": "Its classing of a given order agreed with a second analysis for all 137 antiferromagnets in our tests, so it is as sure as the calculated order and structure."}, "notes": ["These values belong to the calculated collinear order, which may well not be the real one, and another order would have others.", "In the calculated order, spins are opposed in all of the Mn–Mn pairs at 2.49 Å and in none at 3.41 Å. The real crystal's pattern can be another.", "The values leave out spin–orbit coupling.", "The remaining notes are on the crystal's structure and ground state.", "r²SCAN can give a metal moments that are too large, or that the real one lacks, and can choose the wrong order."], "structure": {"cell": {"a": 8.869, "c": 5.899}, "sites": [["Zr", "3f", 0.2468, 0, 0], ["Zr", "3g", 0.7153, 0, 0.5], ["Zr", "4h", "1/3", "2/3", 0.2531], ["Mn", "2e", 0, 0, 0.2892], ["Bi", "3f", 0.6062, 0, 0], ["Bi", "3g", 0.3715, 0, 0.5]], "relaxed_in": "r²SCAN", "starting_structure": "a guess, made by putting other elements into a known structure and scaling its cell"}, "values": {"is_altermagnet": false, "largest_spin_moment_within_a_sphere_μB": 3.33, "best_other_order_less_best_altermagnet_meV_per_magnetic_atom": -87}, "ground_state": {"method": "r²SCAN", "program": "dft", "energy_above_hull_meV_per_atom": 49, "magnetic_order": "antiferromagnetic"}, "notes_on_the_results": {"notes": ["It isn't an altermagnet, since a translation takes one spin's atoms to the other's, which makes the two spins' bands the same at every k-point. Of the orders that were searched, the best altermagnet lies 87 meV per Mn higher. That compares the best order of each sort on the structure and k-points of the search's rougher runs, and so leaves out what each gains by relaxing.", "The remaining notes are on the crystal's structure and ground state.", "The crystal's relaxation began in space group P6_3/mcm with 18 atoms in the primitive cell, and didn't keep that symmetry.", "Against the structure on which the magnetic orders were first compared, the lowest one's relaxation shifts atoms by up to 0.23 Å."]}}